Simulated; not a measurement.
{"formula": "Cs4CuSb2Br12", "space_group": "C2/m", "property": "orbital make-up of the electronic states", "method": {"name": "r²SCAN+U+rVV10 (U = 3 eV on Cu), with Löwdin's projections of the states", "program": "our DFT code", "known_error": "In our tests on eleven compounds of Cr to Ni, VASP's U, which acts on other orbitals than our DFT code's, gave the d states 1 to 9 points more of the valence edge, in one made the lowest empty state another band's, and moved the d states' centre up by up to 0.4 eV and the anion's p down by up to 0.6 in the five where those were compared, while another choice of orbitals often changes a share by 10 to 60% of itself."}, "notes": ["Our DFT code projects the states on free atoms' orbitals, made orthogonal by Löwdin's method, and our own script averages over energy, so counts and shares are approximate.", "A shell's centre is the mean energy of the middle 80% of its filled states, over all its element's atoms, and its marks are the means around their 10% and 90% points. Its count includes its share of the bonds, so a formally empty shell has one too.", "Energies are from the Fermi level, and states are counted down to −12 eV, or −17 for Cs 5p, Sb 5s, Sb 5p and Br 4p. A shell may have gaps between its marks, so its centre is a mean and needn't be a level. Weight in a distant band can pull a mark far out, and the centre too.", "The U lowers the filled states of the shell that it acts on and raises the empty ones, so these figures depend on its size.", "Densities of states are of both spins, and are converged to about 5%, except beside narrow peaks and in dips. Those at the Fermi level are averaged over about 0.1 eV, so beside a steep edge they take in its tail.", "The empty d shell of Cs isn't projected on, though those of Ca, Sr and Ba are. So the other atoms' figures take in part of that weight, and can read up to about a fifth higher than they would beside one of those three.", "The rest of the states lies in shells that aren't named, such as most elements' outer s, or in no orbital, as between the atoms. Most metals' empty p shells aren't projected on, so their neighbours' counts and shares take in part of that weight.", "These states are calculated without spin–orbit coupling, which would split Br 4p, Cs 5p and Sb 5p."], "caution": "The crystal's structure or ground state is in some doubt; see the notes after the results.", "values": {"filled_shells": {"Cs 5p": {"electrons_per_atom": 6.0, "centre_eV": -7.65, "lower_mark_eV": -7.7, "upper_mark_eV": -7.6}, "Cu 3d": {"electrons_per_atom": 9.7, "centre_eV": -2.67, "lower_mark_eV": -3.8, "upper_mark_eV": -1.3}, "Sb 5s": {"electrons_per_atom": 1.9, "centre_eV": -8.34, "lower_mark_eV": -12.8, "upper_mark_eV": -0.9}, "Sb 5p": {"electrons_per_atom": 2.2, "centre_eV": null, "lower_mark_eV": null, "upper_mark_eV": -2.6}, "Br 4p": {"electrons_per_atom": 5.5, "centre_eV": -2.43, "lower_mark_eV": -4.4, "upper_mark_eV": -1.4}}, "states_at_the_fermi_level_per_eV_per_atom": 0.15, "mean_states_per_eV_per_atom_in_ranges_from_the_fermi_level": {"−1.5 to 0 eV": 0.37, "−0.3 to 0 eV": 0.16, "0 to 0.3 eV": 0.16, "0 to 1.5 eV": 0.035}, "shares_at_the_fermi_level_percent": {"Br 4p": 66, "Sb 5s": 16, "Cu 3d": 14, "Sb 5p": 2, "the rest": 2}, "states_at_the_fermi_level_per_eV_per_atom_of_its_element": {"Cu 3d": 0.4, "Sb 5s": 0.22, "Sb 5p": 0.023, "Br 4p": 0.15}}, "structure": {"cell": {"a": 13.467, "b": 7.597, "c": 13.454, "beta": 111.24}, "sites": [["Cs", "4i", 0.1231, 0, 0.3728], ["Cs", "4i", 0.3737, 0, 0.1232], ["Cu", "2a", 0, 0, 0], ["Sb", "4i", 0.2502, 0, 0.7449], ["Br", "4i", 0.1262, 0, 0.8735], ["Br", "4i", 0.3741, 0, 0.6249], ["Br", "8j", 0.116, 0.2347, 0.1169], ["Br", "8j", 0.1274, 0.2494, 0.625]], "relaxed_in": "r²SCAN+U+rVV10 (U = 3 eV on Cu)", "starting_structure": "a guess, made by putting other elements into another crystal's structure, and relaxing or resizing it with learned potentials"}, "ground_state": {"method": "r²SCAN+U+rVV10", "program": "our DFT code", "energy_above_hull_meV_per_atom": 0, "magnetic_order": "none"}, "notes_on_the_results": {"notes": ["Part of Sb 5p lies far down, among the s bands, which pull its lower mark down to −14.4 eV, and can pull its centre too, which comes out at −5.36 eV, so neither is given as a value.", "Within 1.5 eV of the Fermi level the density of states, per eV and atom and averaged over about 0.1 eV, is highest (1.40) at the lower end of that range. Within 1.5 eV of the Fermi level it is lowest (0.000) at +1.20 eV.", "The remaining notes are on the crystal's structure and ground state.", "The ground state's Fermi level lies about 0.3 eV below a gap of about 1.7 eV, with 1 hole between them for every 19 atoms.", "The crystal comes out as a metal with its U, which suits insulators: a U favours moments, and an order of charges or orbitals that would open a gap can be missed."]}, "run_times": {"this_property": ["Our DFT code, r²SCAN+U+rVV10 single point with density of states (19 atoms, 6×6×6 k-mesh, 11×11×11 k-mesh for the density of states): 5.7 min on 16 vCPUs (Intel Xeon)."]}}